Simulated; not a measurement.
{"title": "Diffusion of Au through WSi₂, as an interstitial", "series": ["Au in silicides, between the sites", "Guests in WSi₂, between the sites"], "method": "Plane-wave PAW DFT in our DFT code, in a neutral periodic cell of the ideal crystal, of fixed size, at 0 K, with no zero-point energy or spin–orbit coupling. The learned potential PET-OMat-S 1.0 proposed starting structures, and gives none of the values. r²SCAN relaxed them with quicker settings: a 2×2×2 k-mesh, a smearing of 0.2 eV, coarser grids, larger cores for a host's late metals, and plane waves that fade out around 390 eV. r²SCAN's energies are single points at those structures, on a 5×5×5 mesh (interpolated from a coarser one) with that cutoff at 450 eV and a search for lower electronic and magnetic states, and are extrapolated from a smearing of 0.1 eV to none. PBEsol, RPBE and optB86b-vdW gave single points on the coarse mesh, with spin only where r²SCAN has moments and with those structures stretched to each one's own lattice, and take r²SCAN's correction for the mesh.", "search": "The potential found 9 forms and tried 56 paths between them. r²SCAN then made 11 relaxations, screened the saddles that could matter by single points, and made 7 climbing-image elastic bands, from bent starts. No saddle's vibrations were calculated. The search lets the guest push out a host atom that stays near, but adds no other defect to the ideal crystal. This is diffusion through the perfect lattice, while in a real film grain boundaries are often much faster.", "definitions": "The migration barrier is the highest saddle of the lowest path found on which the guest can travel without end, over the defect's lowest form. The highest saddle over the guest's own element is the solution energy plus the barrier. The guest comes from face-centred cubic Au. A relaxation volume is by how much the defect would swell the crystal at a fixed shape (which the bulk modulus also assumes), and directions are on the conventional cell's three axes.", "known_errors": "Interstitials' barriers in compounds haven't been checked against measurements. In tests, a final mesh 1.6 times as dense moved 9 barriers by 0.01 eV on average (0.4% of their size, and 0.03 eV at most), and 21 vacancies' formation energies by 0.03 eV on average (1.4% of their size, and 0.13 eV at most). Cells of twice the size moved 14 barriers by 0.09 eV on average (3.0% of their size, and 0.39 eV at most), and 12 vacancies' formation energies by 0.07 eV on average (2.3% of their size, and 0.29 eV at most). VASP in our DFT code's place moved 7 barriers by 0.01 eV on average (0.3% of their size, and 0.02 eV at most), and 4 vacancies' formation energies by 0.01 eV on average (0.3% of their size, and 0.02 eV at most). The search can miss a lower path or form. Of 53 routes that a test searched again, twice as hard and with other potentials, 4 ended with a saddle or a resting form over 0.1 eV lower, and 2 with one that much higher, by up to 23% of the barrier. ", "host": {"name": "WSi₂", "structure": "tetragonal MoSi₂ type", "space_group": "I4/mmm (139)", "r²SCAN lattice constants, Å": [3.212, 3.212, 7.804], "r²SCAN bulk modulus, GPa": 234, "supercell": "192 sites, at least 15.03 Å from their images", "formation energy, eV per atom": {"r²SCAN": -0.31, "PBEsol": -0.45, "RPBE": -0.3, "optB86b-vdW": -0.31}, "r²SCAN mean Bader charges, e": {"W": 0.09, "Si": -0.05}, "r²SCAN chemical potentials, in eV from the pure elements'": {"W-rich": {"W": 0.0, "Si": -0.47}, "Si-rich": {"W": -0.93, "Si": 0.0}}}, "values": {"migration barrier, eV": {"r²SCAN": 1.57, "PBEsol": 1.54, "RPBE": 1.47, "optB86b-vdW": 1.51}, "solution energy, eV": {"r²SCAN": 6.55, "PBEsol": 6.28, "RPBE": 6.16, "optB86b-vdW": 6.06}, "highest saddle over the guest's own element, eV": {"r²SCAN": 8.12, "PBEsol": 7.82, "RPBE": 7.63, "optB86b-vdW": 7.57}, "directions": "That barrier is for travel within the (0 0 1) plane or any equivalent.", "migration barrier in all three dimensions (an upper bound), eV": {"r²SCAN": 3.63, "PBEsol": 3.62, "RPBE": 3.37, "optB86b-vdW": 3.42}, "agreement": "r²SCAN, PBEsol, RPBE and optB86b-vdW put the migration barrier from 1.47 to 1.57 eV, a spread of 6% of r²SCAN's value."}, "rates": {"about": "Each is log₁₀ of a rate in s⁻¹, as ν exp(−E/kT) with that functional's energy. ν is 4.7 THz, the frequency in a sine-shaped well of the limiting hop's r²SCAN height, length and mass. That leaves out the entropy and the number of equivalent hops, which can add two or more decades, and an error of 0.1 eV is 0.75 decades at 400 °C.", "one interstitial's passages over the highest saddle": {"100 °C": {"r²SCAN": -8.6, "PBEsol": -8.1, "RPBE": -7.1, "optB86b-vdW": -7.7}, "400 °C": {"r²SCAN": 0.9, "PBEsol": 1.1, "RPBE": 1.7, "optB86b-vdW": 1.4}, "800 °C": {"r²SCAN": 5.3, "PBEsol": 5.4, "RPBE": 5.8, "optB86b-vdW": 5.6}}}, "the lowest form, in r²SCAN": {"form": "The guest lies off the sites, 1.74 Å from the nearest.", "guest's nearest atoms' distances, Å": {"Si": [2.23, 2.23, 2.23, 2.23], "W": [2.67, 2.67, 2.67, 2.67]}, "guest's Bader charge, e": -2.64, "guest's Bader volume, Å³": 20.5, "guest's moment, μB": 0.0, "relaxation volume, Å³": 28.9, "atoms around the guest (x y z from it, Å)": "Si -2.13 0.00 0.66; Si 2.13 0.00 0.66; Si 0.00 -2.13 -0.65; Si 0.00 2.13 -0.65; W -1.73 0.00 -2.03; W 1.73 0.00 -2.03; W 0.00 -1.73 2.04; W 0.00 1.73 2.04"}, "the highest saddle, in r²SCAN": {"on a hop in which": "an atom of Si moves 1.29 Å and an atom of Si moves 1.27 Å", "guest's nearest atoms' distances, Å": {"Si": [2.21, 2.52, 2.53, 2.54], "W": [2.61, 2.63, 2.8, 2.83]}, "guest's moment, μB": 0.0, "relaxation volume, Å³": 27.7, "atoms around the guest (x y z from it, Å)": "Si 0.40 -1.92 1.01; Si 0.01 -0.23 -2.51; Si -1.61 1.37 1.38; Si 1.62 1.36 1.40; W -1.71 1.45 -1.32; W 1.74 1.46 -1.33; W -0.01 -0.25 2.78; W -1.63 -1.95 -1.25; W 1.70 -1.96 -1.25; Si 0.02 2.96 0.03; Si -1.87 -1.86 1.40; Si -3.20 -0.22 0.02; Si 3.28 0.00 -0.04; Si 2.66 -1.86 1.07"}, "path": {"about": "Energies here are r²SCAN's with the quicker settings, over form A, which is the lowest with the final ones. These hops can be repeated without end, and each round advances the guest by 3.21 Å along [0 1 0] on average.", "forms": {"A": {"energy, eV": 0.0, "form": "The guest lies off the sites, 1.74 Å from the nearest."}, "B": {"energy, eV": 1.3, "form": "The guest is on a site of Si, 0.4 Å from its centre. An atom of Si (2.2 Å from the guest) lies off the sites, 2.16 Å from an atom of Si."}, "C": {"energy, eV": 1.16, "form": "The guest is on a site of Si, 0.06 Å from its centre. An atom of Si (3.6 Å from the guest) lies off the sites, 2.18 Å from an atom of Si."}}, "hops": [{"from": "A", "to": "B", "in which": "the guest moves 1.38 Å and an atom of Si moves 1.33 Å", "top, eV": 1.43}, {"from": "B", "to": "C", "in which": "an atom of Si moves 1.29 Å and an atom of Si moves 1.27 Å", "top, eV": 1.57}, {"from": "C", "to": "C", "in which": "an atom of Si moves 1.36 Å and an atom of Si moves 1.36 Å", "top, eV": 1.57}, {"from": "C", "to": "B", "in which": "an atom of Si moves 1.29 Å and an atom of Si moves 1.27 Å", "top, eV": 1.57}, {"from": "B", "to": "A", "in which": "the guest moves 1.38 Å and an atom of Si moves 1.33 Å", "top, eV": 1.43}]}, "run_times": ["r²SCAN relaxation of the perfect supercell, in our DFT code (192 atoms): 130 s on 16 vCPUs (AMD EPYC).", "r²SCAN single points at the full cutoff, on the fine mesh with a search for lower electronic states, and on the coarse mesh, in our DFT code, 6 runs (192 to 193 atoms): 611 to 1,472 s each on 32 vCPUs (AMD EPYC, Intel Xeon).", "single points in PBEsol, RPBE, optB86b-vdW, in our DFT code, 2 runs (192 to 193 atoms): 273 to 1,997 s each on 8 vCPUs (AMD EPYC).", "relaxations of a reference crystal or molecule in each functional, in our DFT code, 8 runs (1 to 8 atoms): 5 to 49 s each on 8 vCPUs (AMD EPYC, Intel Xeon).", "a search for forms and paths with the learned potential PET-OMat-S 1.0, which only proposes structures (193 atoms): 1,175 s on 8 vCPUs (AMD EPYC).", "a stretch of the search for the lowest path, which is many r²SCAN relaxations and elastic bands, in our DFT code, 3 runs (193 atoms): 1,750 to 3,297 s each on 16 vCPUs (AMD EPYC, Intel Xeon)."]}